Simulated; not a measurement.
{"property": "how strain changes a point defect's energies", "host": "SiGe ordered as zinc blende", "formula": "SiGe", "defect": "Ta on a site of Si", "symbol": "Ta_Si", "method": "Plane-wave PAW DFT, in a supercell of 256 sites with one k-point away from Γ, Gaussian smearing of 0.01 eV and no symmetry, at 0 K and without vibrations, dispersion or spin–orbit coupling. Each charge starts from its own lowest site, structure and spin, which a search of many sites, rebonded shapes and random moves had found in r²SCAN and HSE06, without strain. Other low shapes or spins were tried again here, and any that came lower was taken. HSE06 relaxed the atoms to 0.005 eV/Å without strain, and to 0.01 at each strain of the series. DD-r²SCAN and r²SCAN each moved the atoms again, without strain. Each method has its own lattice and elastic constants, and its cutoff's middle is 390 eV in HSE06, 450 eV in DD-r²SCAN and 450 eV in r²SCAN. DD-r²SCAN is a dielectric-dependent global hybrid on r²SCAN, whose 7.7% of exact exchange is the inverse of r²SCAN's optical permittivity. G₀W₀ gives only the slope of the host's gap, on r²SCAN's orbitals and lattice and among 6×6×6 k-points. Each relaxed cell was searched for lower electronic states, with an open shell's net spin held. A strained one starts from the unstrained structure and magnetic order, so another form may come lower under strain. Dipoles come from the stress less the perfect supercell's, averaged over the defect's own symmetry. Charged formation energies have Kumagai and Oba's correction, with r²SCAN's static permittivity and its slope in the strain. Their dipoles take the band edge's own slope, in place of the program's estimated offset.", "known_error": "Against measurements, and as a share of their mean size, HSE06 missed the volumes of 12 dopants in Si, Ge, GaAs and diamond by 20% on average, the pressure shifts of 16 levels in Si, Ge, GaAs and InP by 19%, and the traceless dipoles of 6 defects in Si and diamond by 26%, with every clear sign right. Most of those levels' shifts are largely the band's own. No other host was checked, and so no oxide or nitride.", "definitions": "Strain and stress are positive in tension. The conventional cell's a lies along x and its b in the plane of x and y, and tensors are listed as xx, yy, zz, yz, xz and xy. The elastic dipole is minus the formation energy's slope in the strain, with the atoms' chemical potentials fixed. The relaxation volume is that energy's slope in the pressure, where 1 Å³ is 6.24 meV/GPa. It's the crystal's change of volume at a fixed number of sites. An atom's listed neighbours are only its nearest, and may leave out bonds that are over about a tenth longer. A charged defect's values depend on where its electrons go, and have the Fermi level tied to the valence band's top unless they name the conduction band. Where a strain splits either edge, dipoles and slopes take its mean, while the series takes the highest valence state and the lowest conduction one. Under biaxial strain the crystal is a film on the named plane with a free face, and under uniaxial stress a bar along the named direction with free sides, both by linear elasticity. Planes or directions that are alike in HSE06 are listed apart where another method tells them apart. They may be alike only by chance. Otherwise that method's state has less symmetry, or a slight distortion was averaged away in HSE06, and then which of them is singled out is arbitrary. Slopes are for the printed orientation under each equivalent plane or direction. The series takes at each sign the one that lowers the energy most, as if the defect could turn. Each charge is oriented and turned by itself, so the difference of two charges' printed slopes needn't be a level's.", "notes": [], "host_crystal": {"space_group": "F-43m", "a_b_c_Å": {"HSE06": [5.551, 5.551, 5.551], "DD-r²SCAN": [5.539, 5.539, 5.539], "r²SCAN": [5.547, 5.547, 5.547]}, "volume_per_atom_Å3": {"HSE06": 21.38, "DD-r²SCAN": 21.24, "r²SCAN": 21.33}, "bulk_modulus_GPa": {"HSE06": 85, "DD-r²SCAN": 87, "r²SCAN": 84}, "elastic_constants_in_HSE06_GPa": {"C11": 150, "C12": 53, "C44": 76}, "band_gap_eV": {"HSE06": 1.1, "DD-r²SCAN": 1.08, "r²SCAN": 0.77}, "gap_under_pressure_meV_per_GPa": {"HSE06": -17.6, "DD-r²SCAN": -16.5, "r²SCAN": -17.5, "G₀W₀": -11.4}, "dipole_to_add_per_unit_charge_for_the_conduction_band_in_HSE06_eV": [-1.5, -1.5, -1.5, 0.0, 0.0, 0.0]}, "states": [{"charge": 1, "net_spin_μB": 0, "structure_in_HSE06": {"point_group_within_0.04_Å": "m", "in_words": "One Ta lies between the sites, with 3 Si at 2.47 to 2.59 Å, 3 Ge at 2.59 to 2.66 Å and 3 Ge at 2.99 Å. A site of Si, which in the perfect crystal has 4 neighbours at a mean 2.40 Å, is empty, with 1 Ge at 1.71 Å and 3 Ge at 2.21 to 2.27 Å from its middle. The host's other largest moves are Ge by 0.86 Å and Ge by 0.36 Å.", "nearest_atoms_Å": ["Ta -0.64 0.64 0.64", "Ge -0.15 -1.93 0.15", "Ge 1.78 -2.14 -1.78", "Ge -0.66 0.68 -1.96", "Ge 1.96 0.68 0.66", "Si -2.14 -0.63 2.14", "Si 0.62 2.23 2.24", "Si -2.24 2.23 -0.62", "Ge -0.78 3.62 0.78", "Ge -0.78 0.81 3.62", "Ge -3.62 0.81 0.78"]}, "Bader_charges_and_volumes_in_HSE06": "Ta +1.12 e and 16.4 Å³; the perfect host's Ge -0.29 e and 23.2 Å³; the perfect host's Si +0.29 e and 19.6 Å³", "elastic_dipole_eV": {"HSE06": [-4.4, 3.7, -4.4, 5.1, 3.7, -5.1], "DD-r²SCAN": [-4.0, 4.4, -4.0, 5.1, 4.0, -5.1], "r²SCAN": [-3.8, 4.2, -3.8, 4.9, 3.7, -4.9]}, "relaxation_volume_Å3": {"HSE06": -3.2, "DD-r²SCAN": -2.2, "r²SCAN": -2.1}, "relaxation_volume_with_the_Fermi_level_at_the_conduction_band_Å3": {"HSE06": -6.0, "DD-r²SCAN": -4.8, "r²SCAN": -4.9}, "slopes_of_the_formation_energy": {"meV_per_%_of_biaxial_strain": {"(0 0 1), (1 0 0)": {"HSE06": -24, "DD-r²SCAN": -32, "r²SCAN": -31}, "(0 1 0)": {"HSE06": 114, "DD-r²SCAN": 110, "r²SCAN": 105}}, "meV_per_%_of_strain_under_uniaxial_stress": {"[1 1 0], [0 1 -1]": {"HSE06": 42, "DD-r²SCAN": 38, "r²SCAN": 36}, "[1 -1 0], [0 1 1]": {"HSE06": -65, "DD-r²SCAN": -69, "r²SCAN": -66}, "[1 0 -1]": {"HSE06": 93, "DD-r²SCAN": 94, "r²SCAN": 89}, "[1 0 1]": {"HSE06": 17, "DD-r²SCAN": 12, "r²SCAN": 12}}}}, {"charge": 0, "net_spin_μB": 1, "structure_in_HSE06": {"point_group_within_0.04_Å": "-42m", "in_words": "One Ta has 4 Ge at 2.54 Å, and lies on a site of Si, which in the perfect crystal has 4 neighbours at a mean 2.40 Å. The largest moments, in μB, are 0.76 on Ta.", "nearest_atoms_Å": ["Ta 0.00 0.00 0.00", "Ge -1.46 -1.46 1.48", "Ge 1.46 -1.46 -1.48", "Ge -1.46 1.46 -1.48", "Ge 1.46 1.46 1.48"]}, "Bader_charges_and_volumes_in_HSE06": "Ta +1.11 e and 21.3 Å³", "elastic_dipole_eV": {"HSE06": [4.9, 4.9, 7.8, 0.0, 0.0, 0.0], "DD-r²SCAN": [4.1, 6.0, 7.6, 0.0, 0.0, 0.0], "r²SCAN": [3.9, 5.8, 7.3, 0.0, 0.0, 0.0]}, "relaxation_volume_Å3": {"HSE06": 11.0, "DD-r²SCAN": 10.9, "r²SCAN": 10.7}, "slopes_of_the_formation_energy": {"meV_per_%_of_biaxial_strain": {"(0 0 1)": {"HSE06": -44, "DD-r²SCAN": -48, "r²SCAN": -45}, "(0 1 0)": {"HSE06": -92, "DD-r²SCAN": -75, "r²SCAN": -71}, "(1 0 0)": {"HSE06": -92, "DD-r²SCAN": -106, "r²SCAN": -103}}, "meV_per_%_of_strain_under_uniaxial_stress": {"[1 1 0], [1 -1 0]": {"HSE06": -21, "DD-r²SCAN": -23, "r²SCAN": -22}, "[1 0 -1], [1 0 1]": {"HSE06": -44, "DD-r²SCAN": -36, "r²SCAN": -34}, "[0 1 1], [0 1 -1]": {"HSE06": -44, "DD-r²SCAN": -51, "r²SCAN": -50}}}}, {"charge": -1, "net_spin_μB": 2, "structure_in_HSE06": {"point_group_within_0.04_Å": "-43m", "in_words": "One Ta has 4 Ge at 2.53 Å, and lies on a site of Si, which in the perfect crystal has 4 neighbours at a mean 2.40 Å. The largest moments, in μB, are 1.37 on Ta.", "nearest_atoms_Å": ["Ta 0.00 0.00 0.00", "Ge 1.46 -1.46 -1.46", "Ge -1.46 1.46 -1.46", "Ge -1.46 -1.46 1.46", "Ge 1.46 1.46 1.46"]}, "Bader_charges_and_volumes_in_HSE06": "Ta +1.03 e and 21.5 Å³", "elastic_dipole_eV": {"HSE06": [6.0, 6.0, 6.0, 0.0, 0.0, 0.0], "DD-r²SCAN": [6.1, 6.1, 6.1, 0.0, 0.0, 0.0], "r²SCAN": [5.7, 5.7, 5.7, 0.0, 0.0, 0.0]}, "relaxation_volume_Å3": {"HSE06": 11.4, "DD-r²SCAN": 11.2, "r²SCAN": 10.8}, "relaxation_volume_with_the_Fermi_level_at_the_conduction_band_Å3": {"HSE06": 14.2, "DD-r²SCAN": 13.8, "r²SCAN": 13.6}, "slopes_of_the_formation_energy": {"meV_per_%_of_biaxial_strain": {"(0 0 1), (0 1 0), (1 0 0)": {"HSE06": -78, "DD-r²SCAN": -79, "r²SCAN": -74}}, "meV_per_%_of_strain_under_uniaxial_stress": {"[1 1 0], [1 -1 0], [1 0 -1], [0 1 1], [0 1 -1], [1 0 1]": {"HSE06": -38, "DD-r²SCAN": -38, "r²SCAN": -36}}}}], "levels": [{"transition": "(+1/0)", "notes": ["In DD-r²SCAN and r²SCAN it lies outside the gap."], "above_the_valence_band_eV": {"HSE06": 0.09, "DD-r²SCAN": -0.13, "r²SCAN": -0.21}, "growth_of_its_distance_from_the_valence_band_meV_per_GPa": {"HSE06": 89, "DD-r²SCAN": 81, "r²SCAN": 80}, "growth_of_its_distance_from_the_conduction_band_meV_per_GPa": {"HSE06": -107, "DD-r²SCAN": -98, "r²SCAN": -97}}, {"transition": "(0/-1)", "above_the_valence_band_eV": {"HSE06": 0.63, "DD-r²SCAN": 0.55, "r²SCAN": 0.39}, "growth_of_its_distance_from_the_valence_band_meV_per_GPa": {"HSE06": 2, "DD-r²SCAN": 2, "r²SCAN": 1}, "growth_of_its_distance_from_the_conduction_band_meV_per_GPa": {"HSE06": -20, "DD-r²SCAN": -19, "r²SCAN": -18}}], "agreement_of_the_methods": "Each of the defect's volumes and slopes has 3 methods. Of the 22 that aren't close to zero, they agree on every sign, and their range is a median 9% of the largest size. They agree on the order of the charges' volumes.", "series_in_HSE06": {"hydrostatic_pressure": {"volume_change_%": [-1.5, 0.0, 1.5], "pressure_GPa": [1.32, 0.0, -1.23], "band_gap_eV": [1.074, 1.096, 1.118], "charge_+1": {"change_in_formation_energy_meV": [-29, 0, 24], "the_same_at_the_conduction_band_meV": [-51, 0, 45], "mean_distance_from_Ta_to_its_3_nearest_Si_Å": [2.539, 2.551, 2.564]}, "charge_0": {"change_in_formation_energy_meV": [89, 0, -87], "mean_distance_from_Ta_to_its_4_nearest_Ge_Å": [2.529, 2.538, 2.547]}, "charge_-1": {"change_in_formation_energy_meV": [92, 0, -90], "mean_distance_from_Ta_to_its_4_nearest_Ge_Å": [2.518, 2.527, 2.536]}, "(+1/0)_above_the_valence_band_eV": [0.212, 0.093, -0.017], "notes": ["At +1.5%, (+1/0) lies in the valence band, so the charge +1 isn't stable in the gap there, though the supercell holds it."], "(0/-1)_above_the_valence_band_eV": [0.63, 0.627, 0.624]}, "biaxial_strain_on_(0 0 1)_unless_another_is_named": {"strain_%": [-2.0, -1.0, 0.0, 1.0, 2.0], "stress_GPa": [-3.53, -1.71, 0.0, 1.6, 3.09], "volume_change_per_unit_strain": 1.29, "band_gap_eV": [0.855, 0.977, 1.096, 0.923, 0.755], "rise_of_the_valence_top_beyond_its_mean_slope_meV": [99, 47, 0, 88, 174], "what_spin–orbit_coupling_would_add_to_that_rise_meV": [1, 0, 0, -29, -40], "charge_+1": {"plane": ["(0 1 0)", "(0 1 0)", null, "(0 0 1)", "(0 0 1)"], "change_in_formation_energy_meV": [-164, -75, 0, 58, 102], "the_same_at_the_conduction_band_meV": [-405, -195, 0, -115, -240], "mean_distance_from_Ta_to_its_3_nearest_Si_Å": [2.533, 2.542, 2.551, 2.563, 2.574]}, "charge_0": {"plane": ["(0 0 1)", "(0 0 1)", null, "(0 1 0)", "(0 1 0)"], "change_in_formation_energy_meV": [58, 37, 0, -104, -218], "mean_distance_from_Ta_to_its_4_nearest_Ge_Å": [2.523, 2.53, 2.538, 2.546, 2.554]}, "charge_-1": {"change_in_formation_energy_meV": [34, 26, 0, -171, -346], "mean_distance_from_Ta_to_its_4_nearest_Ge_Å": [2.512, 2.519, 2.527, 2.535, 2.543]}, "(+1/0)_above_the_valence_band_eV": [0.315, 0.205, 0.093, -0.068, -0.226], "notes": ["At +1% and +2%, (+1/0) lies in the valence band, so the charge +1 isn't stable in the gap there, though the supercell holds it."], "(0/-1)_above_the_valence_band_eV": [0.604, 0.616, 0.627, 0.56, 0.499]}, "uniaxial_stress_along_[1 1 0]_unless_another_is_named": {"strain_%": [-1.0, 0.0, 1.0], "stress_GPa": [-1.62, 0.0, 1.55], "volume_change_per_unit_strain": 0.62, "band_gap_eV": [0.991, 1.096, 1.006], "rise_of_the_valence_top_beyond_its_mean_slope_meV": [71, 0, 42], "what_spin–orbit_coupling_would_add_to_that_rise_meV": [-24, 0, -8], "charge_+1": {"direction": ["[1 0 -1]", null, "[1 -1 0]"], "change_in_formation_energy_meV": [-30, 0, -29], "the_same_at_the_conduction_band_meV": [-135, 0, -120], "mean_distance_from_Ta_to_its_3_nearest_Si_Å": [2.552, 2.551, 2.557]}, "charge_0": {"direction": ["[1 1 0]", null, "[1 0 -1]"], "change_in_formation_energy_meV": [14, 0, -49], "mean_distance_from_Ta_to_its_4_nearest_Ge_Å": [2.534, 2.538, 2.542]}, "charge_-1": {"change_in_formation_energy_meV": [-37, 0, -82], "mean_distance_from_Ta_to_its_4_nearest_Ge_Å": [2.523, 2.527, 2.531]}, "(+1/0)_above_the_valence_band_eV": [0.138, 0.093, 0.074], "(0/-1)_above_the_valence_band_eV": [0.576, 0.627, 0.594]}}, "run_times": ["r²SCAN relaxation and search for lower states of the perfect supercell, in the DFT code (256 atoms): 131 s on 32 vCPUs (AMD EPYC).", "r²SCAN relaxation, in the DFT code, 6 runs (256 atoms): 216 to 911 s each on 16 vCPUs (AMD EPYC, Intel Xeon).", "HSE06 relaxation and search for lower states of the perfect supercell, in the DFT code (256 atoms): 55 s on one H200.", "HSE06 relaxation and search for lower states, in the DFT code, 3 runs (256 atoms): 61 to 265 s each on one H200.", "HSE06 relaxations and searches for lower states under strain of the perfect supercell, in the DFT code, 5 runs (256 atoms): 92 to 180 s each on one H200.", "HSE06 relaxations and searches for lower states under strain of the perfect supercell, in the DFT code (256 atoms): 205 s on one H100.", "HSE06 relaxations and searches for lower states under strain, in the DFT code, 3 runs (256 atoms): 440 to 1,368 s each on one H200.", "DD-r²SCAN relaxation and search for lower states of the perfect supercell, in the DFT code (256 atoms): 74 s on one H200.", "DD-r²SCAN relaxation and search for lower states, in the DFT code, 3 runs (256 atoms): 87 to 317 s each on one H200.", "r²SCAN relaxation and search for lower states, in the DFT code, 3 runs (256 atoms): 320 to 1,206 s each on 32 vCPUs (AMD EPYC, Intel Xeon)."]}